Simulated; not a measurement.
{"material": "R-3m Sb₂Te₂Se(0001) on C2/m As₂Te₃(001)", "family": "junctions of semiconductors and insulators", "design": {"substrate": "As2Te3", "film": "Sb2Te2Se", "fit": 1}, "method": "One abrupt interface between two stoichiometric slabs in vacuum, at 0 K, with the film strained to the substrate. Indices are on the axes of each space group's standard setting. Each crystal was relaxed beforehand in r²SCAN+rVV10 in VASP. The learned potential PET-MAD ranked its faces and endings, and with D3 chose the arrangement, and but for magnetic metals and some other magnets set the film's thinning and inner displacements and each slab's far face, which DFT holds as they are. r²SCAN+rVV10 in our DFT code (PAW, 480 eV, dipole correction) relaxed up to 6 Å on each side of the interface, and the same atoms of each slab alone, for up to three pairs of endings. The values are those of the pair with the highest work of separation less the cost of its two cuts, which is the potential's less what the bare slabs gain in DFT. Band edges are those of the unstrained bulk crystals in HSE06, plus any spin–orbit shift, lined up by the atoms' potentials in each slab's middle, and followed to the interface along any field there. The spin–orbit shifts of As₂Te₃ and Sb₂Te₂Se are HSE06's own, on that build. They're how far the whole zone's edges move, against the mean potential, when the coupling is turned on.", "check_against_measurements": {"summary": "The valence offsets were compared with published measurements on 103 pairs, whatever face was measured, and the conduction offsets on 40, many of them derived from measured gaps. They were 0.91 and 0.93 eV off (root mean square). Half of the valence offsets were within 0.38 eV, but 19 missed by over 1 eV, and the worst by 3.9 eV. Sorted afterwards, those with a face that is said to be made neutral by a partly filled plane, or with a warning of a field, did no better than predicting no change, and those with a gap of over 6 eV were about 1.2 eV off. The work and the dipole are unchecked. About a fifth of the library was added after this comparison: most of its magnets, ordered alloys and semimetals, every crystal of over 24 atoms, and those with Pr, Nd or a noble gas.", "properties": {"valence offset": {"bar": "missed, with a mean error in a change of 0.92 eV, against a bar of 0.35 and 1.76 for predicting no change", "least_change_taken_as_resolved": "0.95 eV"}, "conduction offset": {"bar": "missed, with a mean error in a change of 0.70 eV, against a bar of 0.35 and 1.42 for predicting no change", "least_change_taken_as_resolved": "0.95 eV"}}}, "known_limit": "Our DFT code often warns that a k-mesh, which is shifted off Γ, lacks the crystal's symmetry. For 107 bulk crystals with that warning, the HSE06 gaps were within 0.1 eV of VASP's. Its effect on the slabs is untested.", "warnings": ["Nothing tests how far the two crystals would react in time, or whether this interface could be grown. Other faces, endings or oxygen contents can give very different values."], "caution": "Some of these results are doubtful; see the notes after them.", "substrate": {"formula": "As2Te3", "space_group": "C2/m", "lattice_lengths_A": [14.653, 4.022, 10.022], "face": "(001)", "cells_in_the_ending": 1, "outer_planes_before_relaxing": "As, Te at 1.0 Å, Te at 1.5 Å, As at 3.0 Å", "on_the_relaxed_bare_face": "each element's outermost atom lies at a depth of 0.0 Å for As and 0.8 Å for Te", "hse06_gap_eV": 0.58, "r2scan_rvv10_gap_without_spin_orbit_coupling_eV": 0.57, "spin_orbit_coupling_included": true, "bare_ionisation_energy_eV": 4.83, "bare_electron_affinity_eV": 4.24}, "film": {"formula": "Sb2Te2Se", "space_group": "R-3m", "lattice_lengths_A": [4.199, 4.199, 30.421], "face": "(0001)", "cells_in_the_ending": 1, "outer_planes_before_relaxing": "Te, Sb at 1.7 Å", "on_the_relaxed_bare_face": "each element's outermost atom lies at a depth of 0.0 Å for Te, 1.8 Å for Sb and 3.6 Å for Se", "note": "The lattice lengths are the unstrained crystal's, and the bare levels the strained film's.", "hse06_gap_eV": null, "r2scan_rvv10_gap_without_spin_orbit_coupling_eV": 0.17, "spin_orbit_coupling_included": true, "bare_ionisation_energy_eV": null, "bare_electron_affinity_eV": null}, "fit": "4 cells of Sb₂Te₂Se(0001) on 2 of As₂Te₃(001), with [1-210] along [010], in 58.9 Å² and 120 atoms; the film is strained by +0.7% and −4.2% in the plane and +2.2% along its normal", "values": {"valence_offset_eV": null, "conduction_offset_eV": null, "work_of_separation_J_per_m2": 0.3, "shortest_distance_across_A": 3.4, "interface_dipole_eV": -0.18, "alignment": null}, "standard_errors": {}, "definitions": {"valence_offset_eV": "The film's valence edge less the substrate's.", "conduction_offset_eV": "The film's conduction edge less the substrate's.", "work_of_separation_J_per_m2": "The energy to part the interface into two relaxed slabs, with the film still strained.", "shortest_distance_across_A": "The shortest distance between an atom of the substrate and one of the film.", "interface_dipole_eV": "How far joining raises the film's levels against the substrate's, from where a common vacuum level puts them."}, "search": ["the learned potential PET-MAD, with D3's dispersion, relaxed 32 placings, and has a work of separation of 0.31 J/m² for this one", "As₂Te₃ ends, before relaxing and in one cell of its face, in As, Te at 1.0 Å, Te at 1.5 Å, As at 3.0 Å", "Sb₂Te₂Se ends, before relaxing and in one cell of its face, in Te, Sb at 1.7 Å"], "other_endings": [], "bonding": "shortest distance across 3.40 Å (Te–As, the film's atom first); contacts within 1.17 times their covalent radii and 0.7 Å of both atoms' shortest: none", "structure": {"cell_A": [[4.022, 0.0, 0.0], [0.0, 14.653, 0.0], [0.0, 0.0, 76.8]], "symbols": "As Te Te As Te Te As Te Te As As Te Te As Te Te As Te Te As As Te Te As Te Te As Te Te As As Te Te As Te Te As Te Te As As Te Te As Te Te As Te Te As As Te Te As Te Te As Te Te As Te Sb Se Sb Te Te Sb Se Sb Te Te Sb Se Sb Te Te Sb Se Sb Te Te Sb Se Sb Te Te Sb Se Sb Te Te Sb Se Sb Te Te Sb Se Sb Te Te Sb Se Sb Te Te Sb Se Sb Te Te Sb Se Sb Te Te Sb Se Sb Te", "substrate_atoms": 60, "positions_from_the_learned_potential_A": [[2.03, 6.98, 8.78], [0.0, 2.1, 9.63], [0.01, 5.91, 10.22], [2.01, 1.3, 11.6], [2.01, 3.81, 12.7], [4.02, 0.3, 13.35], [4.02, 2.82, 14.45], [4.02, 5.44, 15.91], [2.01, 1.92, 16.38], [2.01, 4.35, 17.4], [4.02, 0.54, 18.66], [4.02, 2.98, 19.69], [0.0, 6.78, 20.16], [2.01, 2.07, 21.62], [2.01, 4.61, 22.7], [4.02, 1.1, 23.35], [4.02, 3.63, 24.44], [4.02, 6.25, 25.9], [2.01, 2.73, 26.37], [2.01, 5.16, 27.39], [4.02, 1.35, 28.65], [4.02, 3.79, 29.67], [2.01, 0.26, 30.15], [2.01, 2.88, 31.61], [2.0, 5.39, 32.75], [4.02, 1.9, 33.34], [4.01, 4.38, 34.51], [4.0, 7.09, 35.93], [2.0, 3.52, 36.47], [1.99, 5.97, 37.35], [0.01, 14.3, 8.78], [2.01, 9.43, 9.63], [2.02, 13.23, 10.22], [4.02, 8.63, 11.6], [0.0, 11.13, 12.7], [2.01, 7.62, 13.35], [2.01, 10.15, 14.45], [2.01, 12.77, 15.91], [4.02, 9.25, 16.38], [0.0, 11.68, 17.4], [2.01, 7.87, 18.66], [2.01, 10.3, 19.69], [2.01, 14.11, 20.16], [0.0, 9.4, 21.62], [4.02, 11.93, 22.7], [2.01, 8.43, 23.35], [2.01, 10.96, 24.44], [2.01, 13.58, 25.9], [4.02, 10.06, 26.37], [0.0, 12.49, 27.39], [2.01, 8.68, 28.65], [2.01, 11.11, 29.67], [0.0, 7.59, 30.15], [0.0, 10.21, 31.61], [0.0, 12.74, 32.65], [2.01, 9.23, 33.36], [2.01, 11.76, 34.43], [2.01, 14.52, 35.66], [0.01, 11.01, 36.41], [0.01, 13.52, 37.15], [3.94, 1.97, 68.02], [3.94, 14.21, 66.26], [1.93, 0.83, 64.43], [3.93, 2.12, 62.6], [3.93, 14.35, 60.84], [1.92, 0.82, 57.64], [1.92, 13.06, 55.87], [3.93, 14.3, 54.06], [1.92, 0.9, 52.24], [1.92, 13.13, 50.48], [3.93, 14.25, 47.28], [1.92, 0.85, 45.51], [1.92, 13.15, 43.7], [3.93, 14.4, 41.84], [1.92, 0.98, 40.07], [1.92, 5.63, 68.02], [1.93, 3.22, 66.26], [3.94, 4.49, 64.43], [1.92, 5.78, 62.6], [1.92, 3.36, 60.84], [3.93, 4.49, 57.64], [3.93, 2.07, 55.87], [1.92, 3.31, 54.06], [3.93, 4.56, 52.24], [3.93, 2.14, 50.48], [1.92, 3.26, 47.28], [3.93, 4.51, 45.51], [3.94, 2.16, 43.68], [1.93, 3.39, 41.84], [3.94, 4.65, 40.08], [3.94, 9.29, 68.02], [3.94, 6.89, 66.26], [1.93, 8.16, 64.43], [3.93, 9.45, 62.6], [3.93, 7.03, 60.84], [1.92, 8.15, 57.64], [1.92, 5.73, 55.87], [3.93, 6.98, 54.06], [1.92, 8.22, 52.24], [1.92, 5.81, 50.48], [3.93, 6.93, 47.28], [1.92, 8.18, 45.51], [1.92, 5.8, 43.66], [3.93, 7.06, 41.8], [1.92, 8.39, 40.08], [1.92, 12.96, 68.02], [1.93, 10.55, 66.26], [3.94, 11.82, 64.43], [1.92, 13.11, 62.6], [1.92, 10.69, 60.84], [3.93, 11.81, 57.64], [3.93, 9.4, 55.87], [1.92, 10.64, 54.06], [3.93, 11.89, 52.24], [3.93, 9.47, 50.48], [1.92, 10.59, 47.28], [3.93, 11.84, 45.51], [3.93, 9.44, 43.7], [1.92, 10.71, 41.93], [3.93, 11.96, 40.19]], "relaxed_positions_A": [[2.03, 6.98, 8.78], [0.0, 2.1, 9.63], [0.01, 5.91, 10.22], [2.01, 1.3, 11.6], [2.01, 3.81, 12.7], [4.02, 0.3, 13.35], [4.02, 2.82, 14.45], [4.02, 5.44, 15.91], [2.01, 1.92, 16.38], [2.01, 4.35, 17.4], [4.02, 0.54, 18.66], [4.02, 2.98, 19.69], [0.0, 6.78, 20.16], [2.01, 2.07, 21.62], [2.01, 4.61, 22.7], [4.02, 1.1, 23.35], [4.02, 3.63, 24.44], [4.02, 6.25, 25.9], [2.01, 2.73, 26.37], [2.01, 5.16, 27.39], [4.02, 1.35, 28.65], [4.02, 3.79, 29.67], [2.01, 0.26, 30.15], [2.01, 2.88, 31.61], [2.0, 5.38, 32.78], [4.02, 1.9, 33.33], [4.01, 4.35, 34.51], [4.0, 7.05, 35.9], [2.0, 3.5, 36.46], [1.99, 5.95, 37.35], [0.01, 14.3, 8.78], [2.01, 9.43, 9.63], [2.02, 13.23, 10.22], [4.02, 8.63, 11.6], [0.0, 11.13, 12.7], [2.01, 7.62, 13.35], [2.01, 10.15, 14.45], [2.01, 12.77, 15.91], [4.02, 9.25, 16.38], [0.0, 11.68, 17.4], [2.01, 7.87, 18.66], [2.01, 10.3, 19.69], [2.01, 14.11, 20.16], [0.0, 9.4, 21.62], [4.02, 11.93, 22.7], [2.01, 8.43, 23.35], [2.01, 10.96, 24.44], [2.01, 13.58, 25.9], [4.02, 10.06, 26.37], [0.0, 12.49, 27.39], [2.01, 8.68, 28.65], [2.01, 11.11, 29.67], [0.0, 7.59, 30.15], [0.0, 10.21, 31.61], [0.0, 12.73, 32.69], [2.01, 9.23, 33.35], [2.01, 11.73, 34.42], [2.02, 14.47, 35.6], [0.01, 10.98, 36.4], [0.01, 13.49, 37.13], [3.94, 1.97, 67.99], [3.94, 14.22, 66.24], [1.93, 0.83, 64.4], [3.94, 2.12, 62.58], [3.94, 14.36, 60.81], [1.92, 0.83, 57.62], [1.93, 13.06, 55.85], [3.94, 14.31, 54.03], [1.93, 0.9, 52.22], [1.93, 13.14, 50.45], [3.93, 14.26, 47.26], [1.93, 0.85, 45.49], [1.92, 13.14, 43.69], [3.94, 14.39, 41.83], [1.92, 0.99, 40.05], [1.93, 5.63, 67.99], [1.93, 3.23, 66.24], [3.94, 4.5, 64.4], [1.93, 5.79, 62.58], [1.93, 3.37, 60.81], [3.93, 4.49, 57.62], [3.94, 2.07, 55.85], [1.93, 3.32, 54.03], [3.94, 4.56, 52.22], [3.94, 2.15, 50.45], [1.92, 3.27, 47.26], [3.94, 4.52, 45.49], [3.94, 2.17, 43.66], [1.93, 3.4, 41.84], [3.95, 4.66, 40.05], [3.94, 9.3, 67.99], [3.94, 6.89, 66.24], [1.93, 8.16, 64.4], [3.94, 9.45, 62.58], [3.94, 7.03, 60.81], [1.92, 8.15, 57.62], [1.93, 5.74, 55.85], [3.94, 6.98, 54.03], [1.93, 8.23, 52.22], [1.93, 5.81, 50.45], [3.93, 6.93, 47.26], [1.93, 8.18, 45.49], [1.93, 5.79, 43.64], [3.94, 7.06, 41.79], [1.92, 8.38, 40.06], [1.93, 12.96, 67.99], [1.93, 10.55, 66.24], [3.94, 11.82, 64.4], [1.93, 13.11, 62.58], [1.93, 10.69, 60.81], [3.93, 11.82, 57.62], [3.94, 9.4, 55.85], [1.93, 10.64, 54.03], [3.94, 11.89, 52.22], [3.94, 9.47, 50.45], [1.92, 10.59, 47.26], [3.94, 11.84, 45.49], [3.93, 9.44, 43.69], [1.92, 10.7, 41.93], [3.93, 11.96, 40.16]], "largest_force_eV_per_A": 0.039}, "notes_on_the_results": {"warnings": ["Over the whole zone, and with spin–orbit coupling, HSE06 leaves Sb₂Te₂Se next to no gap, so it has no band edges to line up.", "The comparison with measurements had no search of the whole zone, and took every spin–orbit shift from r²SCAN, so it doesn't test how the edges of As₂Te₃ are found here."], "why_null": "Values of hse06_gap_eV, bare_ionisation_energy_eV, bare_electron_affinity_eV, valence_offset_eV, conduction_offset_eV and alignment that aren't known to be sound are left out."}, "run_times": ["structure search with the learned potential PET-MAD and D3 (120 atoms): 170 s on 16 vCPUs (AMD EPYC).", "r²SCAN+rVV10 potentials and edges of a bulk crystal in our DFT code, 2 runs (5 to 10 atoms): 6 to 9 s each on 16 vCPUs (AMD EPYC).", "HSE06 band edges of a bulk crystal in our DFT code, 2 runs (5 to 10 atoms): 10 to 19 s each on 16 vCPUs (AMD EPYC).", "r²SCAN+rVV10 relaxation of a slab in our DFT code, 3 runs (60 to 120 atoms): 48 to 544 s each on 16 vCPUs (AMD EPYC, Intel Xeon).", "r²SCAN+rVV10 single point of a slab in our DFT code, 3 runs (60 to 120 atoms): 67 to 527 s each on 16 vCPUs (Intel Xeon).", "HSE06 band edges of As₂Te₃, at listed points and over the zone, in our DFT code (10 atoms): 22 s on 16 vCPUs (AMD EPYC).", "HSE06 band edges of As₂Te₃ over the zone, without and with spin–orbit coupling, each started from r²SCAN, in our DFT code (10 atoms): 510 s on 16 vCPUs (Intel Xeon).", "HSE06 band edges of Sb₂Te₂Se, at listed points and over the zone, in our DFT code (5 atoms): 17 s on 16 vCPUs (AMD EPYC).", "HSE06 band edges of Sb₂Te₂Se over the zone, without and with spin–orbit coupling, each started from r²SCAN, in our DFT code (5 atoms): 66 s on 16 vCPUs (Intel Xeon)."]}